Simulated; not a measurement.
{"formula": "Fr2PtH6", "space_group": "Fm-3m", "property": "Bader charges", "method": {"name": "r²SCAN, with Bader's analysis of the density", "program": "our DFT code", "known_error": "In our tests on over 100 crystals, our DFT code's and VASP's mean charges of an element differed by 0.01 e in the median, and by about 0.3 e at most, in perchlorates, where our DFT code's match a calculation with all the electrons."}, "notes": ["A Bader charge is not an oxidation state: in a salt it's usually smaller, and in an alloy it also counts how the atoms share the space.", "Our own script averages the atoms' charges, and gives any maximum of the density on a bond between two like atoms of a non-metal or metalloid to those atoms.", "The values leave out spin–orbit coupling.", "The remaining notes are on the crystal's structure and ground state.", "Nearly all the compounds of Fr from which the hull is built are copies of like elements' compounds, so a missing competing phase is likelier than usual.", "The gap in r²SCAN is typically 20 to 30% too narrow, by our tests."], "structure": {"cell": {"a": 9.158}, "sites": [["Fr", "8c", 0.25, 0.25, 0.25], ["Pt", "4a", 0, 0, 0], ["H", "24e", 0.1793, 0, 0]], "relaxed_in": "r²SCAN", "starting_structure": "a guess, made by putting other elements into another crystal's structure, with its cell estimated from like compounds, by learned potentials and a fit to DFT's volumes"}, "values": {"mean_charges_e": {"Fr": 0.84, "Pt": 0.11, "H": -0.3}, "mean_basin_volumes_Å3": {"Fr": 44.8, "Pt": 21.1, "H": 10.7}}, "ground_state": {"method": "r²SCAN", "program": "our DFT code", "energy_above_hull_meV_per_atom": 0, "magnetic_order": "none"}, "notes_on_the_results": {"notes": ["The basins leave out 9% of the cell, where the density is under 0.001 electrons per bohr³."]}, "run_times": {"this_property": ["Our DFT code, r²SCAN single point with Bader charges (9 atoms, 6×6×6 k-mesh): 9 s on 4 vCPUs (Intel Xeon)."]}}